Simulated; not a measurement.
{"formula": "Ag3Mg4Mo6O24", "space_group": "P-1", "property": "magnetic ground state among collinear orders", "method": {"name": "r²SCAN", "program": "dft", "known_error": "On oxides and halides that come out as metals without a U in our tests, it told rightly whether a magnet has a net moment or is an antiferromagnet in 25 of 44, and gave moments to 32 of 38 that have no magnetic order. Its competing phases and elements may have used any of our builds. Put on one zero, their energies agreed within 0.13 meV per atom in nine of ten, but about one magnetic run in fifty ended in another state."}, "notes": ["The moments are spins alone, and a site's is that within a sphere whose radius is about 0.4 of its atom's shortest bond.", "A label such as Ag1 counts that element's sites, in the structure's order.", "Without a U, r²SCAN can turn an insulating oxide or halide with moments into a metal.", "r²SCAN can give a metal moments that are too large, or that the real one lacks, and can choose the wrong order."], "caution": "Some of these results are doubtful; see the notes after them.", "values": {"magnetic_order": "ferromagnetic", "kind_of_order_is_decided_in_this_method": false, "net_moment_μB_per_formula_unit": 1.0, "magnetisation_T": 0.022, "site_moments_μB": {"Ag1": 0.21, "Ag2": 0.16, "O8": 0.04, "O10": 0.05}, "spin_polarisation_at_fermi_level_percent": -100, "whole_band_gap_of_the_insulating_spin_eV": 3.13, "list_of_orders": [{"order": "parallel spins", "energy_meV_per_magnetic_atom": 0}, {"order": "spins opposed in none of the Ag1–Ag2 pairs at 4.57 Å, all at 6.57 Å and none of the Ag2–Ag2 pairs at 6.63 Å", "energy_meV_per_magnetic_atom": 0.4}, {"order": "spins opposed in none of the Ag1–Ag2 pairs at 4.57 Å, none at 6.57 Å and all of the Ag2–Ag2 pairs at 6.63 Å", "energy_meV_per_magnetic_atom": 0.4}]}, "structure": {"cell": {"a": 6.957, "b": 8.594, "c": 10.32, "alpha": 108.55, "beta": 104.57, "gamma": 102.98}, "sites": [["Ag", "1a", 0, 0, 0], ["Ag", "2i", 0.332, 0.8488, 0.359], ["Mg", "2i", 0.0311, 0.6922, 0.5164], ["Mg", "2i", 0.3747, 0.4651, 0.1039], ["Mo", "2i", 0.1158, 0.5964, 0.8365], ["Mo", "2i", 0.2101, 0.1622, 0.7606], ["Mo", "2i", 0.4098, 0.2492, 0.3653], ["O", "2i", 0.0225, 0.227, 0.6549], ["O", "2i", 0.0804, 0.5583, 0.6497], ["O", "2i", 0.119, 0.513, 0.1501], ["O", "2i", 0.1537, 0.9391, 0.6729], ["O", "2i", 0.1653, 0.8167, 0.927], ["O", "2i", 0.2049, 0.2122, 0.9407], ["O", "2i", 0.2578, 0.3235, 0.4665], ["O", "2i", 0.2745, 0.0247, 0.2543], ["O", "2i", 0.3301, 0.5331, 0.9214], ["O", "2i", 0.3367, 0.7203, 0.5108], ["O", "2i", 0.4321, 0.3576, 0.2496], ["O", "2i", 0.4634, 0.2685, 0.7652]], "relaxed_in": "r²SCAN", "starting_structure": "a guess, made by putting other elements into another crystal's structure, and relaxing or resizing it with learned potentials"}, "ground_state": {"method": "r²SCAN", "program": "dft", "energy_above_hull_meV_per_atom": 1}, "notes_on_the_results": {"notes": ["By their coarse meshes of k-points, the list's energies can be several meV off.", "The polarisation is averaged over about 0.1 eV, and is negative since it favours the minority spin.", "The magnetic order is undecided, since the lowest states are too close to rank with confidence. One of them has opposed spins and no net moment, and the values are for another.", "This is the lowest state found from 14 collinear starts. The list's distances and energies, per Ag, are from rougher runs with fewer k-points, on the structure relaxed from parallel spins. With the full k-points, and relaxed only where that promised a gain, the best other state lies 0.3 meV per Ag higher. The list leaves out further states, from +3.7 up.", "The ground state's Fermi level lies about 0.6 eV above a gap of about 0.4 eV, with 5 electrons between them for every 37 atoms, and about 0.1 eV below a gap of about 2.8 eV, with 1 hole between them for every 37 atoms. A functional without exact exchange, or a high symmetry, can spread out a carrier that the real crystal traps. It is a half-metal, with its gap in the majority spin."]}}